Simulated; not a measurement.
{"material": "P4₂/mnm MoO₂(100) on P6₃mc ZnS(10-10) [4H polytype]", "family": "metals on semiconductors and insulators", "design": {"substrate": "ZnS P6_3mc", "film": "MoO2 P4_2/mnm", "fit": 1}, "method": "One abrupt interface between two stoichiometric slabs in vacuum, at 0 K, with the film strained to the substrate. Indices are on the axes of each space group's standard setting. Each crystal was relaxed beforehand in r²SCAN+rVV10 in VASP. The learned potential PET-MAD ranked its faces and endings, and with D3 chose the arrangement, and but for magnetic metals and some other magnets set the film's thinning and inner displacements and each slab's far face, which DFT holds as they are. r²SCAN+rVV10 in our DFT code (PAW, 480 eV, dipole correction) relaxed up to 6 Å on each side of the interface, and the same atoms of each slab alone, for up to three pairs of endings. The values are those of the pair with the highest work of separation less the cost of its two cuts, which is the potential's less what the bare slabs gain in DFT. Band edges are those of the unstrained bulk crystals in HSE06, plus any spin–orbit shift from r²SCAN in VASP, lined up by the atoms' potentials in each slab's middle, and followed to the interface along any field there.", "check_against_measurements": {"summary": "The barriers were compared with published measurements on 249 pairs, whatever face was measured and with a pair's two barriers related by its measured gap, and were 0.45 eV off for electrons and 0.53 for holes (root mean square), with the largest misses on wide gaps. Their differences between two substrates under one metal beat predicting none, though for electrons only narrowly without the gaps of over 5 eV, but those between two metals on one substrate didn't: they were 0.44 eV off against 0.38, though 70% of those measured at 0.2 eV or more had the right sign. The works were compared with those of 62 pairs, mostly from liquid drops on ceramics or glass and then raised by 28% (the median by which the solid metals' calculated surface energies exceed their liquids' measured surface tensions), and were 0.76 J/m² too high on average, most of all on nitrides, SiC and diamond, and their differences were worse than predicting none (1.04 against 0.54 J/m²). The dipole is unchecked. Where two metals' barriers were calculated to differ by 0.65 eV or more, the measured difference was typically a third of that, so a ranking of metals is the calculation's, and may not hold in real contacts. The 25 electron barriers that were calculated at 0.6 eV or less, with 1.5 eV or more for holes, were 0.5 eV too low on average. About a fifth of the library was added after this comparison: most of its magnets, ordered alloys and semimetals, every crystal of over 24 atoms, and those with Pr, Nd or a noble gas. Eleven electron barriers with those metals, seven of them Cr's, were then 0.77 eV off, or 0.43 without Cr on BN, which was 2.2 eV too low. Three more were stopped unfinished.", "properties": {"electron barrier": {"bar": "missed, with an error in a change of substrate of 0.63 eV, against a bar of 0.40 and 1.31 for predicting no change", "least_change_taken_as_resolved": "0.65 eV"}, "hole barrier": {"bar": "missed, with an error in a change of substrate of 0.80 eV, against a bar of 0.40 and 1.71 for predicting no change", "least_change_taken_as_resolved": "0.8 eV"}}, "failed": {"a barrier's change between two metals on one substrate": "an error of 0.44 eV, against a bar of 0.40 and 0.38 for predicting no change", "work of separation": "an error in a change of 1.04 J/m², against a bar of 0.45 and 0.54 for predicting no change"}}, "known_limit": "Against measurements of liquid metals on crystals with a gap, this method's works of separation did worse than predicting no change. They are those of ideal, clean faces, and can be many times the measured ones, above all on diamond, SiC and nitrides.", "warnings": ["MoO₂ is taken to have no magnetic order, and so has no spin here, whether or not r²SCAN would give it a moment.", "Nothing tests how far the two crystals would react in time, or whether this interface could be grown. Other faces, endings or oxygen contents can give very different values."], "caution": "Some of these results are doubtful; see the notes after them.", "substrate": {"formula": "ZnS", "space_group": "P6_3mc", "lattice_lengths_A": [3.796, 3.796, 12.425], "face": "(10-10)", "cells_in_the_ending": 1, "outer_planes_before_relaxing": "ZnS, Zn₂S₂ at 1.1 Å, ZnS at 2.2 Å", "on_the_relaxed_bare_face": "each element's outermost atom lies at a depth of 0.0 Å for S and 0.7 Å for Zn", "hse06_gap_eV": 3.44, "r2scan_rvv10_gap_without_spin_orbit_coupling_eV": 2.73, "spin_orbit_coupling_included": true, "bare_ionisation_energy_eV": 6.83, "bare_electron_affinity_eV": 3.39}, "film": {"formula": "MoO2", "space_group": "P4_2/mnm", "lattice_lengths_A": [4.912, 4.912, 2.706], "face": "(100)", "cells_in_the_ending": 1, "outer_planes_before_relaxing": "O, Mo at 1.1 Å, O at 2.1 Å, O at 2.5 Å", "on_the_relaxed_bare_face": "each element's outermost atom lies at a depth of 0.0 Å for O and 1.2 Å for Mo", "note": "The lattice lengths are the unstrained crystal's, and the bare levels the strained film's.", "bare_work_function_eV": 5.47}, "fit": "7 cells of MoO₂(100) on 2 of ZnS(10-10), with [012] along [1-210], in 94.3 Å² and 201 atoms; the film is strained by +4.7% and −3.2% in the plane and −0.5% along its normal", "values": {"electron_barrier_eV": 2.37, "hole_barrier_eV": 1.07, "work_of_separation_J_per_m2": 0.49, "shortest_distance_across_A": 1.99, "interface_dipole_eV": -0.29}, "standard_errors": {}, "definitions": {"electron_barrier_eV": "The substrate's conduction edge less the Fermi level.", "hole_barrier_eV": "The Fermi level less the substrate's valence edge.", "work_of_separation_J_per_m2": "The energy to part the interface into two relaxed slabs, with the film still strained.", "shortest_distance_across_A": "The shortest distance between an atom of the substrate and one of the film.", "interface_dipole_eV": "How far joining raises the film's levels against the substrate's, from where a common vacuum level puts them."}, "search": ["the learned potential PET-MAD, with D3's dispersion, relaxed 32 placings, and has a work of separation of 0.39 J/m² for this one", "ZnS ends, before relaxing and in one cell of its face, in ZnS, Zn₂S₂ at 1.1 Å, ZnS at 2.2 Å", "MoO₂ ends, before relaxing and in one cell of its face, in O, Mo at 1.1 Å, O at 2.1 Å, O at 2.5 Å", "this ZnS is the 4H polytype, with four planes of anions to a repeat"], "other_endings": [], "bonding": "shortest distance across 1.99 Å (O–Zn, the film's atom first); contacts within 1.17 times their covalent radii and 0.7 Å of both atoms' shortest: O–Zn 2.1 per nm² at 1.99–2.11 Å, Mo–S 1.1 per nm² at 2.54 Å", "structure": {"cell_A": [[7.592, 0.0, 0.0], [0.0, 12.425, 0.0], [0.0, 0.0, 46.08]], "symbols": "Zn S Zn Zn S S Zn S Zn S Zn Zn S S Zn S Zn S Zn Zn S S Zn S Zn S Zn Zn S S Zn S Zn S Zn Zn S S Zn S Zn S Zn Zn S S Zn S Zn S Zn Zn S S Zn S Zn S Zn Zn S S Zn S Zn S Zn Zn S S Zn S Zn S Zn Zn S S Zn S Zn S Zn Zn S S Zn S Zn S Zn Zn S S Zn S O Mo O O Mo O O Mo O O Mo O O Mo O O Mo O O Mo O O Mo O O Mo O O Mo O O Mo O O Mo O O Mo O O Mo O O Mo O O Mo O O Mo O O Mo O O Mo O O Mo O O Mo O O Mo O O Mo O O Mo O O Mo O O Mo O O Mo O O Mo O O Mo O O Mo O O Mo O O Mo O O Mo O O Mo O O Mo O", "substrate_atoms": 96, "positions_from_the_learned_potential_A": [[7.59, 2.66, 7.45], [7.59, 0.62, 6.77], [1.89, 12.23, 7.83], [1.89, 6.01, 8.57], [1.9, 9.95, 7.9], [1.9, 3.84, 7.99], [3.79, 9.54, 9.04], [3.79, 7.03, 9.15], [1.9, 2.98, 10.28], [1.9, 0.69, 10.14], [7.59, 12.41, 11.3], [0.0, 6.2, 11.36], [7.59, 10.08, 11.32], [7.59, 3.87, 11.29], [1.9, 9.32, 12.4], [1.9, 6.99, 12.4], [0.0, 3.11, 13.5], [0.0, 0.78, 13.5], [1.9, 12.42, 14.59], [1.9, 6.21, 14.59], [1.9, 10.1, 14.59], [1.9, 3.89, 14.59], [3.8, 9.32, 15.69], [3.8, 6.99, 15.69], [1.9, 3.11, 16.78], [1.9, 0.78, 16.78], [0.0, 12.42, 17.88], [0.0, 6.21, 17.88], [0.0, 10.1, 17.88], [0.0, 3.89, 17.88], [1.9, 9.32, 18.98], [1.9, 6.99, 18.98], [0.0, 3.11, 20.07], [0.0, 0.78, 20.07], [1.89, 0.0, 21.15], [1.88, 6.18, 21.17], [1.86, 10.1, 21.15], [1.89, 3.86, 21.13], [3.77, 9.25, 22.16], [3.79, 6.96, 22.22], [1.88, 3.31, 23.42], [1.86, 0.85, 23.35], [0.03, 12.19, 24.13], [7.54, 6.09, 24.61], [0.03, 9.97, 24.48], [0.02, 3.81, 24.6], [1.94, 9.05, 25.44], [2.04, 6.74, 25.66], [3.8, 2.66, 7.45], [3.79, 0.62, 6.77], [5.69, 12.23, 7.83], [5.69, 6.01, 8.57], [5.69, 9.95, 7.9], [5.69, 3.84, 7.99], [7.59, 9.54, 9.04], [7.59, 7.03, 9.15], [5.69, 2.98, 10.28], [5.69, 0.69, 10.14], [3.79, 12.41, 11.3], [3.8, 6.2, 11.36], [3.8, 10.08, 11.32], [3.8, 3.87, 11.29], [5.69, 9.32, 12.4], [5.69, 6.99, 12.4], [3.8, 3.11, 13.5], [3.8, 0.78, 13.5], [5.69, 12.42, 14.59], [5.69, 6.21, 14.59], [5.69, 10.1, 14.59], [5.69, 3.89, 14.59], [7.59, 9.32, 15.69], [7.59, 6.99, 15.69], [5.69, 3.11, 16.78], [5.69, 0.78, 16.78], [3.8, 12.42, 17.88], [3.8, 6.21, 17.88], [3.8, 10.1, 17.88], [3.8, 3.89, 17.88], [5.69, 9.32, 18.98], [5.69, 6.99, 18.98], [3.8, 3.11, 20.07], [3.8, 0.78, 20.07], [5.7, 12.42, 21.16], [5.72, 6.18, 21.18], [5.71, 10.09, 21.17], [5.71, 3.86, 21.15], [7.59, 9.21, 22.26], [0.02, 6.91, 22.33], [5.76, 3.26, 23.44], [5.74, 0.79, 23.39], [3.78, 12.3, 23.95], [3.94, 6.09, 24.41], [3.7, 10.09, 24.34], [3.82, 3.85, 24.4], [5.58, 9.2, 25.3], [5.64, 7.01, 25.58], [5.29, 9.42, 39.31], [6.24, 10.49, 38.03], [0.06, 6.93, 37.2], [7.15, 9.52, 36.74], [6.74, 7.84, 35.62], [0.93, 7.91, 34.65], [5.82, 8.81, 34.26], [6.22, 10.49, 33.21], [0.11, 6.87, 32.2], [7.13, 9.54, 31.82], [6.92, 7.9, 30.77], [1.11, 7.85, 29.74], [5.92, 8.8, 29.23], [6.36, 10.56, 28.38], [0.09, 6.8, 27.63], [7.46, 11.2, 39.31], [0.82, 12.26, 38.03], [2.23, 8.71, 37.2], [1.73, 11.29, 36.74], [1.32, 9.61, 35.62], [3.1, 9.68, 34.65], [0.39, 10.59, 34.26], [0.8, 12.27, 33.21], [2.28, 8.65, 32.24], [1.81, 11.27, 31.73], [1.28, 9.48, 30.84], [3.14, 9.68, 29.86], [0.51, 10.48, 29.28], [0.7, 12.26, 28.47], [2.28, 9.06, 27.4], [3.12, 7.65, 39.31], [4.07, 8.71, 38.03], [5.49, 5.16, 37.2], [4.98, 7.74, 36.74], [4.58, 6.06, 35.62], [6.35, 6.14, 34.65], [3.65, 7.04, 34.26], [4.05, 8.72, 33.21], [5.48, 5.07, 32.19], [5.02, 7.7, 31.7], [4.47, 5.98, 30.8], [6.28, 6.15, 29.86], [3.73, 6.97, 29.19], [3.93, 8.76, 28.43], [6.0, 4.55, 27.26], [6.38, 4.1, 39.31], [7.32, 5.16, 38.03], [1.15, 1.61, 37.2], [0.65, 4.2, 36.74], [0.24, 2.51, 35.62], [2.02, 2.58, 34.65], [6.9, 3.49, 34.26], [7.3, 5.17, 33.21], [1.19, 1.52, 32.15], [0.63, 4.23, 31.76], [0.32, 2.56, 30.79], [2.05, 2.65, 29.62], [6.89, 3.44, 29.31], [7.18, 5.3, 28.47], [1.55, 1.05, 27.23], [0.95, 5.87, 39.31], [1.9, 6.94, 38.03], [3.32, 3.38, 37.2], [2.82, 5.97, 36.74], [2.41, 4.29, 35.62], [4.18, 4.36, 34.65], [1.48, 5.26, 34.26], [1.88, 6.94, 33.21], [3.35, 3.31, 32.15], [2.75, 6.02, 31.77], [2.42, 4.33, 30.72], [4.16, 4.35, 29.63], [1.47, 5.28, 29.06], [2.03, 7.18, 28.16], [4.1, 2.39, 27.0], [4.21, 2.32, 39.31], [5.15, 3.39, 38.03], [6.57, 12.26, 37.2], [6.07, 2.42, 36.74], [5.66, 0.74, 35.62], [7.44, 0.81, 34.65], [4.73, 1.71, 34.26], [5.13, 3.39, 33.21], [6.65, 12.17, 32.19], [6.12, 2.38, 31.76], [5.58, 0.63, 30.85], [7.39, 0.83, 29.75], [4.74, 1.6, 29.36], [5.07, 3.27, 28.41], [7.21, 11.62, 27.01], [2.04, 0.55, 39.31], [2.98, 1.61, 38.03], [4.4, 10.48, 37.2], [3.9, 0.64, 36.74], [3.49, 11.39, 35.62], [5.27, 11.46, 34.65], [2.56, 12.36, 34.26], [2.96, 1.62, 33.21], [4.48, 10.41, 32.19], [3.87, 0.65, 31.85], [3.63, 11.43, 30.8], [5.35, 11.45, 29.65], [2.61, 12.33, 29.22], [3.0, 1.65, 28.35], [4.96, 9.91, 27.16]], "relaxed_positions_A": [[7.59, 2.66, 7.45], [7.59, 0.62, 6.77], [1.89, 12.23, 7.83], [1.89, 6.01, 8.57], [1.9, 9.95, 7.9], [1.9, 3.84, 7.99], [3.79, 9.54, 9.04], [3.79, 7.03, 9.15], [1.9, 2.98, 10.28], [1.9, 0.69, 10.14], [7.59, 12.41, 11.3], [0.0, 6.2, 11.36], [7.59, 10.08, 11.32], [7.59, 3.87, 11.29], [1.9, 9.32, 12.4], [1.9, 6.99, 12.4], [0.0, 3.11, 13.5], [0.0, 0.78, 13.5], [1.9, 12.42, 14.59], [1.9, 6.21, 14.59], [1.9, 10.1, 14.59], [1.9, 3.89, 14.59], [3.8, 9.32, 15.69], [3.8, 6.99, 15.69], [1.9, 3.11, 16.78], [1.9, 0.78, 16.78], [0.0, 12.42, 17.88], [0.0, 6.21, 17.88], [0.0, 10.1, 17.88], [0.0, 3.89, 17.88], [1.9, 9.32, 18.98], [1.9, 6.99, 18.98], [0.0, 3.11, 20.07], [0.0, 0.78, 20.07], [1.88, 0.02, 21.17], [1.88, 6.18, 21.16], [1.85, 10.11, 21.15], [1.9, 3.86, 21.14], [3.76, 9.22, 22.12], [3.78, 6.93, 22.25], [1.93, 3.28, 23.41], [1.8, 0.83, 23.4], [-0.02, 12.24, 24.35], [7.52, 6.11, 24.61], [-0.03, 9.99, 24.48], [0.06, 3.83, 24.54], [1.9, 9.1, 25.38], [2.03, 6.81, 25.68], [3.8, 2.66, 7.45], [3.79, 0.62, 6.77], [5.69, 12.23, 7.83], [5.69, 6.01, 8.57], [5.69, 9.95, 7.9], [5.69, 3.84, 7.99], [7.59, 9.54, 9.04], [7.59, 7.03, 9.15], [5.69, 2.98, 10.28], [5.69, 0.69, 10.14], [3.79, 12.41, 11.3], [3.8, 6.2, 11.36], [3.8, 10.08, 11.32], [3.8, 3.87, 11.29], [5.69, 9.32, 12.4], [5.69, 6.99, 12.4], [3.8, 3.11, 13.5], [3.8, 0.78, 13.5], [5.69, 12.42, 14.59], [5.69, 6.21, 14.59], [5.69, 10.1, 14.59], [5.69, 3.89, 14.59], [7.59, 9.32, 15.69], [7.59, 6.99, 15.69], [5.69, 3.11, 16.78], [5.69, 0.78, 16.78], [3.8, 12.42, 17.88], [3.8, 6.21, 17.88], [3.8, 10.1, 17.88], [3.8, 3.89, 17.88], [5.69, 9.32, 18.98], [5.69, 6.99, 18.98], [3.8, 3.11, 20.07], [3.8, 0.78, 20.07], [5.71, 12.43, 21.17], [5.71, 6.19, 21.18], [5.69, 10.1, 21.17], [5.7, 3.87, 21.14], [7.57, 9.23, 22.23], [0.01, 6.93, 22.34], [5.78, 3.26, 23.4], [5.73, 0.8, 23.42], [3.75, 12.32, 23.94], [3.9, 6.05, 24.44], [3.67, 10.1, 24.29], [3.86, 3.78, 24.49], [5.53, 9.23, 25.28], [5.6, 7.03, 25.59], [5.24, 9.78, 39.28], [6.19, 10.85, 37.99], [0.01, 7.29, 37.16], [7.1, 9.88, 36.7], [6.69, 8.2, 35.58], [0.88, 8.27, 34.61], [5.76, 9.17, 34.22], [6.17, 10.85, 33.17], [0.07, 7.24, 32.16], [7.1, 9.92, 31.77], [6.89, 8.28, 30.71], [1.08, 8.21, 29.72], [5.9, 9.16, 29.18], [6.29, 10.89, 28.3], [0.03, 7.21, 27.64], [7.41, 11.56, 39.28], [0.76, 12.62, 37.99], [2.18, 9.07, 37.16], [1.68, 11.65, 36.7], [1.27, 9.97, 35.58], [3.05, 10.04, 34.61], [0.34, 10.95, 34.22], [0.74, 12.63, 33.17], [2.21, 9.01, 32.2], [1.75, 11.64, 31.69], [1.24, 9.86, 30.77], [3.08, 10.01, 29.8], [0.44, 10.86, 29.21], [0.79, 12.59, 28.36], [2.19, 9.35, 27.33], [3.07, 8.01, 39.28], [4.02, 9.07, 37.99], [5.43, 5.52, 37.16], [4.93, 8.1, 36.7], [4.52, 6.42, 35.58], [6.3, 6.49, 34.61], [3.59, 7.4, 34.22], [4.0, 9.08, 33.17], [5.45, 5.45, 32.18], [4.98, 8.08, 31.66], [4.44, 6.33, 30.76], [6.28, 6.52, 29.85], [3.71, 7.3, 29.17], [3.86, 9.07, 28.37], [6.39, 4.61, 27.06], [6.32, 4.46, 39.28], [7.27, 5.52, 37.99], [1.09, 1.97, 37.16], [0.59, 4.55, 36.7], [0.18, 2.87, 35.58], [1.96, 2.94, 34.61], [6.85, 3.85, 34.22], [7.25, 5.53, 33.17], [1.12, 1.9, 32.14], [0.64, 4.56, 31.7], [0.11, 2.82, 30.77], [1.92, 2.96, 29.75], [6.89, 3.81, 29.35], [7.18, 5.66, 28.43], [1.84, 1.2, 27.0], [0.9, 6.23, 39.28], [1.85, 7.3, 37.99], [3.26, 3.74, 37.16], [2.76, 6.33, 36.7], [2.35, 4.65, 35.58], [4.13, 4.72, 34.61], [1.43, 5.62, 34.22], [1.83, 7.3, 33.17], [3.32, 3.7, 32.14], [2.72, 6.38, 31.76], [2.49, 4.72, 30.7], [4.25, 4.68, 29.68], [1.45, 5.61, 29.09], [2.01, 7.48, 28.14], [3.46, 3.55, 27.48], [4.15, 2.68, 39.28], [5.1, 3.75, 37.99], [6.52, 12.62, 37.16], [6.02, 2.78, 36.7], [5.61, 1.1, 35.58], [7.39, 1.17, 34.61], [4.68, 2.07, 34.22], [5.08, 3.75, 33.17], [6.56, 12.54, 32.11], [5.97, 2.76, 31.75], [5.57, 1.07, 30.69], [7.38, 1.16, 29.61], [4.68, 2.05, 29.09], [5.17, 3.85, 28.24], [7.21, 11.93, 26.93], [1.99, 0.91, 39.28], [2.93, 1.97, 37.99], [4.35, 10.84, 37.16], [3.85, 1.0, 36.7], [3.44, 11.75, 35.58], [5.22, 11.82, 34.61], [2.51, 12.72, 34.22], [2.91, 1.98, 33.17], [4.42, 10.78, 32.13], [3.83, 1.05, 31.75], [3.61, 11.8, 30.74], [5.29, 11.8, 29.51], [2.62, 12.64, 29.19], [2.76, 2.03, 28.37], [4.93, 10.17, 27.07]], "largest_force_eV_per_A": 0.078}, "notes_on_the_results": {"warnings": ["The joined cell has rearranged, moving an atom of O in MoO₂ by 1.2 Å, and another search could end elsewhere."]}, "run_times": ["structure search with the learned potential PET-MAD and D3 (201 atoms): 333 s on 16 vCPUs (Intel Xeon).", "r²SCAN+rVV10 potentials and edges of a bulk crystal in our DFT code (8 atoms): 7 s on 16 vCPUs (AMD EPYC).", "HSE06 band edges of a bulk crystal in our DFT code (8 atoms): 20 s on 16 vCPUs (Intel Xeon).", "r²SCAN+rVV10 relaxation of a slab in our DFT code, 5 runs (96 to 201 atoms): 67 to 1,793 s each on 16 vCPUs (AMD EPYC, Intel Xeon).", "r²SCAN+rVV10 single point of a slab in our DFT code (201 atoms): 295 s on 60 vCPUs (Intel Xeon).", "r²SCAN+rVV10 single point of a slab in our DFT code, 2 runs (96 to 105 atoms): 99 to 332 s each on 16 vCPUs (AMD EPYC, Intel Xeon)."]}